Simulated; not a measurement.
{"property": "ideal shear strength", "host": "HfB2", "host_structure": "AlB2-type", "load": "shear on (1 0 -1 0) along [-1 2 -1 0]", "series": ["Ideal strengths of AlB2-type HfB2", "The ideal strength of AlB2-type crystals in shear on (1 0 -1 0) along [-1 2 -1 0]"], "definition": "The crystal's (1 0 -1 0) planes, whose normal is z, are sheared evenly towards [-1 2 -1 0], which is x, with its atoms and the other five stresses relaxed. The ideal strength is the first peak of the true stress against the engineering strain, along a path that keeps the cell's periodicity and the symmetry that the load leaves. It is an upper bound for a crystal with no defects, and real ones usually fail far below it.", "method": "r²SCAN, PBEsol and RPBE each relaxed the crystal and followed its own path, in VASP 6.6.1 (a patched build), in a cell of 3 atoms with 6,859 k-points and Methfessel–Paxton smearing of 0.2 eV. All values are from plane waves to 600 eV and the PAW datasets Hf_sv_GW and B_GW. Stresses were corrected for the basis's Pulay stress. An optimiser of ours relaxed whatever the load's symmetry leaves free, until what was left should change the stress by about 1% or 0.02 GPa, though a point, even the peak, can be some 6% high where the crystal is about to give way. The highest point was then nudged, within that symmetry, and relaxed again more tightly. A fall of under 2% or 0.12 GPa isn't counted as a peak. The peak is the highest calculated point, so its strain can be off by half a step, and its stress can be about 2% low. The runs had no spin, and at the highest stress a start from parallel moments found no lower state. r²SCAN's path was tested near its highest stress, and further back if it was unstable there. The test took the phonons by finite displacements (Phonopy), at the 8 wavevectors of a supercell of 24 atoms with 256 k-points, and long waves in every direction from the elastic constants under that stress. It misses instabilities at other wavevectors, and any that has healed by that strain. Wavevectors are in the conventional cell's reciprocal vectors. There is no spin–orbit coupling, zero-point motion or temperature.", "known_errors": "On the cases calculated so far, the main method missed its check against published measurements, most of them taken from abstracts or at second hand: a crystal's lowest limit in shear differed from the stress at an indenter's first pop-in by 38% (1.9 GPa) at the median of 22 crystals, and was the higher in 12, and the order was right in 83% of the pairs whose measurements differ by over 30%. In a sample of cases, a finer k-mesh with less smearing moved most peaks by under 1%, but several metals' by up to 7%. Where a curve pauses, the mesh can also decide whether that pause counts as the first peak, and so change the value severalfold. Single points in a second code, our DFT code, on the same structures gave most peak stresses within 2%, and all over 1 GPa within 6%. A metal's first slope is less certain than its peak. ", "peak_stress_GPa": {"r2SCAN": 41.6, "PBEsol": 45.2, "RPBE": 38.4}, "agreement": "The methods span 6.8 GPa, or 16% of their mean size.", "strain_at_the_peak_percent": {"r2SCAN": 21.0, "PBEsol": 22.8, "RPBE": 19.9}, "how_the_path_ends": {"r2SCAN, PBEsol and RPBE": "The stress passes through a smooth peak."}, "earlier_instability": "In r²SCAN no tested phonon or long wave is clearly unstable at a strain of 17.5%, where the stress is 97% of its highest.", "peak_stress_over_modulus_under_this_load_r2SCAN": 0.149, "unstrained_crystal": {"space_group": "P6/mmm (191)", "conventional_cell_to_which_the_indices_refer": {"r2SCAN": {"a_ang": 3.136, "c_ang": 3.482, "gamma": 120.0}, "PBEsol": {"a_ang": 3.129, "c_ang": 3.454, "gamma": 120.0}, "RPBE": {"a_ang": 3.163, "c_ang": 3.513, "gamma": 120.0}}, "modulus_under_this_load_from_the_elastic_constants_r2SCAN_GPa": 278, "the_same_from_a_parabola_through_the_path's_first_three_points_r2SCAN_GPa": 279, "structure_r2SCAN": {"cell_ang": [[-1.568, 0.0, 2.716], [3.136, 0.0, 0.0], [0.0, 3.482, 0.0]], "atoms_ang": ["Hf 0.000 0.000 0.000", "B 1.568 1.741 0.905", "B 0.000 1.741 1.811"]}}, "path_r2SCAN": {"columns": ["strain_percent", "stress_GPa", "energy_meV_per_atom", "volume_change_percent", "strain_along_z_percent", "the_B–B_bond_that_stretches_most_ang"], "rows": ["0.0 | 0.0 | 0.0 | 0.0 | 0.0 | 1.811", "1.4 | 3.89 | 1.7 | 0.0 | 0.0 | 1.824", "3.5 | 9.7 | 10.5 | 0.1 | 0.1 | 1.844", "7.0 | 19.1 | 41.7 | 0.4 | 0.3 | 1.88", "10.5 | 27.9 | 92.4 | 0.9 | 0.7 | 1.922", "14.0 | 35.1 | 159.9 | 1.6 | 1.2 | 1.982", "17.5 | 40.4 | 239.6 | 2.6 | 1.8 | 2.063", "19.9 | 41.6 | 296.2 | 3.6 | 2.3 | 2.157", "21.0 | 41.6 | 321.5 | 4.1 | 2.5 | 2.205", "21.9 | 41.1 | 341.2 | 4.6 | 2.7 | 2.25", "22.8 | 39.8 | 358.6 | 5.2 | 3.0 | 2.307", "24.5 | 35.7 | 389.3 | 6.6 | 3.5 | 2.438"]}, "tests_of_stability_r2SCAN": {"columns": ["strain_percent", "lowest_phonon", "stiffness_of_the_softest_long_wave_GPa"], "rows": ["17.5 | 3.58 THz at q = (0, 0, 0.5) | 54.9"]}, "path_PBEsol_strain_percent_and_stress_GPa": "0.0 0.0; 1.4 3.87; 3.5 9.64; 7.0 19.0; 10.5 27.8; 14.0 35.6; 17.5 41.9; 21.0 45.0; 21.9 45.2; 22.8 45.2; 23.6 44.5; 24.5 43.4", "path_RPBE_strain_percent_and_stress_GPa": "0.0 0.0; 1.4 3.58; 3.5 8.91; 7.0 17.6; 10.5 25.6; 14.0 32.3; 17.5 37.3; 19.9 38.4; 21.0 38.4; 21.9 37.9; 22.8 36.8; 24.5 33.4", "at_the_highest_stress_r2SCAN": {"space_group": "P2/m (10)", "stresses_xx_yy_zz_yz_xz_xy_GPa_tension_positive": [-0.08, -0.07, -0.02, 0.0, 41.6, 0.0], "bonds_in_the_cell_with_their_lengths_unstrained_and_here_ang": ["1 B–B: 1.81 to 2.21", "4 Hf–B: 2.51 to 2.61", "4 Hf–B: 2.51 to 2.59", "1 B–B: 1.81 to 1.76", "4 Hf–B: 2.51 to 2.44", "1 B–B: 1.81 to 1.66"], "structure": {"cell_ang": [[-1.046, 0.0, 2.785], [3.233, 0.0, 0.0], [0.0, 3.43, 0.0]], "atoms_ang": ["Hf 0.000 0.000 0.000", "B 1.739 1.715 0.871", "B 0.448 1.715 1.913"]}}, "run_times": ["r²SCAN relaxation of the crystal, in VASP (3 atoms): 289 s on 16 vCPUs (AMD EPYC).", "r²SCAN relaxations along the path, in VASP, 3 runs (3 atoms): 423 to 1,316 s each on 16 vCPUs (AMD EPYC, Intel Xeon).", "r²SCAN single point at the peak, and a trial of moments, in VASP (3 atoms): 394 s on 16 vCPUs (Intel Xeon).", "r²SCAN phonons and stiffness of the unstrained crystal, in VASP (24 atoms): 885 s on 32 vCPUs (AMD EPYC).", "r²SCAN phonons and stiffness of the strained crystal, in VASP (24 atoms): 2,719 s on 32 vCPUs (AMD EPYC).", "PBEsol relaxation of the crystal, in VASP (3 atoms): 40 s on 16 vCPUs (AMD EPYC).", "PBEsol relaxations along the path, in VASP (3 atoms): 1,157 s on 16 vCPUs (Intel Xeon).", "RPBE relaxation of the crystal, in VASP (3 atoms): 40 s on 16 vCPUs (AMD EPYC).", "RPBE relaxations along the path, in VASP (3 atoms): 1,209 s on 16 vCPUs (AMD EPYC)."]}